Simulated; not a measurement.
{"formula": "Fr4ICl3", "space_group": "Cmmm", "property": "orbital make-up of the electronic states", "method": {"name": "r²SCAN+rVV10, with Löwdin's projections of the states", "program": "our DFT code", "known_error": "In our tests on 61 crystals, our DFT code and VASP agreed within 0.05 eV on a centre and 1 point on a share nine times in ten, but another choice of orbitals often changes a share by 10 to 60% of itself, and typically moves a centre by 0.1 eV, or by 0.3 for an early metal's d and 0.7 for a metal's p."}, "notes": ["Our DFT code projects the states on free atoms' orbitals, made orthogonal by Löwdin's method, and our own script averages over energy, so counts and shares are approximate.", "A shell's centre is the mean energy of the middle 80% of its filled states, over all its element's atoms, and its marks are the means around their 10% and 90% points. Its count includes its share of the bonds, so a formally empty shell has one too.", "Energies are from the valence-band top, and states are counted down to −17 eV. A shell may have gaps between its marks, so its centre is a mean and needn't be a level. Weight in a distant band can pull a mark far out, and the centre too.", "The shares of the highest filled and the lowest empty state are means over any states that are degenerate with them. Those within 0.3 eV can differ, since a flatter band nearby can outweigh that state.", "These states are calculated without spin–orbit coupling, which would split I 5p.", "The remaining notes are on the crystal's structure and ground state.", "Nearly all the compounds of Fr from which the hull is built are copies of like elements' compounds, so a missing competing phase is likelier than usual.", "The gap of a halide in r²SCAN+rVV10 is typically 25 to 35% too narrow, by our tests.", "With spin–orbit coupling a gap in r²SCAN+rVV10 is usually too narrow, so it needn't be nearer the real one than the gap without."], "caution": "Some of these results are doubtful; see the notes after them.", "structure": {"cell": {"a": 10.275, "b": 14.539, "c": 5.137}, "sites": [["Fr", "4g", 0.229, 0, 0], ["Fr", "4j", 0, 0.2401, 0.5], ["I", "2c", 0.5, 0, 0.5], ["Cl", "2d", 0, 0, 0.5], ["Cl", "4e", 0.25, 0.25, 0]], "relaxed_in": "r²SCAN+rVV10", "starting_structure": "a guess, made by putting other elements into another crystal's structure, with its cell estimated from like compounds, by learned potentials and a fit to DFT's volumes"}, "values": {"filled_shells": {"I 5p": {"electrons_per_atom": 5.7, "centre_eV": -0.2, "lower_mark_eV": -0.8, "upper_mark_eV": -0.1}, "Cl 3p": {"electrons_per_atom": 5.8, "centre_eV": -0.9, "lower_mark_eV": -1.4, "upper_mark_eV": -0.6}}, "shares_within_0.3_eV_of_the_valence_band_top_percent": {"I 5p": 87, "Cl 3p": 6, "the rest": 7}, "shares_within_0.3_eV_of_the_conduction_band_bottom_percent": {"Cl 3p": 1, "I 5p": 1, "the rest": 98}, "shares_of_the_highest_filled_state_percent": {"I 5p": 93, "Cl 3p": 4, "the rest": 3}, "shares_of_the_lowest_empty_state_percent": {"the rest": 100}}, "ground_state": {"method": "r²SCAN+rVV10", "program": "our DFT code", "energy_above_hull_meV_per_atom": 68, "magnetic_order": "none"}, "notes_on_the_results": {"notes": ["The rest of the states lies in shells that aren't named, such as most elements' outer s, or in no orbital, as between the atoms. At the conduction-band bottom it is so large that the named shells are a poor description. Most metals' empty p shells aren't projected on, so their neighbours' counts and shares take in part of that weight."]}, "run_times": {"this_property": ["Our DFT code, r²SCAN+rVV10 single point with density of states (8 atoms, 45 k-points, 539-point k-mesh for the density of states): 36 s on 16 vCPUs (Intel Xeon)."]}}